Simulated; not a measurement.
{"title": "Diffusion of Si through ordered TiTaN₂, as an interstitial", "series": ["Guests in ordered TiTaN₂, between the sites", "Si in conducting nitrides, between the sites"], "method": "Plane-wave PAW DFT in our DFT code, in a neutral periodic cell of the ideal crystal, of fixed size, at 0 K, with no zero-point energy or spin–orbit coupling. The learned potential PET-OMat-S 1.0 proposed starting structures, and gives none of the values. r²SCAN relaxed them with quicker settings: a 2×2×2 k-mesh, a smearing of 0.2 eV, coarser grids, larger cores for a host's late metals, and plane waves that fade out around 390 eV. r²SCAN's energies are single points at those structures, on a 6×6×6 mesh (interpolated from a coarser one) with that cutoff at 510 eV and a search for lower electronic and magnetic states, and are extrapolated from a smearing of 0.1 eV to none. PBEsol, RPBE and optB86b-vdW gave single points on the coarse mesh, with spin only where r²SCAN has moments and with those structures stretched to each one's own lattice, and take r²SCAN's correction for the mesh. HSE06 did likewise at r²SCAN's lattice, for r²SCAN's lowest form and highest saddle alone, though a hybrid on so coarse a mesh is unreliable in a conductor. Tantalum has 13 valence electrons.", "search": "The potential found 29 forms and tried 122 paths between them. r²SCAN then made 29 relaxations, screened the saddles that could matter by single points, and made 14 climbing-image elastic bands, from bent starts. No saddle's vibrations were calculated. The search lets the guest push out a host atom that stays near, but adds no other defect to the ideal crystal. This is diffusion through the perfect lattice, while in a real film grain boundaries are often much faster.", "definitions": "The migration barrier is the highest saddle of the lowest path found on which the guest can travel without end, over the defect's lowest form. The highest saddle over the guest's own element is the solution energy plus the barrier. The guest comes from diamond-cubic Si. A relaxation volume is by how much the defect would swell the crystal at a fixed shape (which the bulk modulus also assumes), and directions are on the conventional cell's three axes.", "known_errors": "Interstitials' barriers in compounds haven't been checked against measurements. In tests, a final mesh 1.6 times as dense moved 9 barriers by 0.01 eV on average (0.4% of their size, and 0.03 eV at most), and 21 vacancies' formation energies by 0.03 eV on average (1.4% of their size, and 0.13 eV at most). Cells of twice the size moved 14 barriers by 0.09 eV on average (3.0% of their size, and 0.39 eV at most), and 12 vacancies' formation energies by 0.07 eV on average (2.3% of their size, and 0.29 eV at most). VASP in our DFT code's place moved 7 barriers by 0.01 eV on average (0.3% of their size, and 0.02 eV at most), and 4 vacancies' formation energies by 0.01 eV on average (0.3% of their size, and 0.02 eV at most). The search can miss a lower path or form. Of 53 routes that a test searched again, twice as hard and with other potentials, 4 ended with a saddle or a resting form over 0.1 eV lower, and 2 with one that much higher, by up to 23% of the barrier. ", "host": {"name": "ordered TiTaN₂", "structure": "rock salt with its two metals in the γ-LiFeO₂ order, as a model of the random alloy", "space_group": "I4_1/amd (141)", "r²SCAN lattice constants, Å": [4.319, 4.319, 8.647], "r²SCAN bulk modulus, GPa": 322, "supercell": "128 sites, at least 12.22 Å from their images", "formation energy, eV per atom": {"r²SCAN": -1.5, "PBEsol": -1.53, "RPBE": -1.12, "optB86b-vdW": -1.53}, "r²SCAN mean Bader charges, e": {"Ti": 1.74, "Ta": 2.06, "N": -1.9}}, "values": {"migration barrier, eV": {"r²SCAN": 1.51, "PBEsol": 1.14, "RPBE": 1.51, "optB86b-vdW": 1.25, "HSE06": 1.71}, "solution energy, eV": {"r²SCAN": 7.92, "PBEsol": 8.49, "RPBE": 7.64, "optB86b-vdW": 8.26}, "highest saddle over the guest's own element, eV": {"r²SCAN": 9.43, "PBEsol": 9.63, "RPBE": 9.16, "optB86b-vdW": 9.51}, "directions": "That barrier is for travel along [1 0 0] or any equivalent.", "migration barrier in all three dimensions, eV": {"r²SCAN": 1.8, "PBEsol": 1.62, "RPBE": 1.71, "optB86b-vdW": 1.62}, "with the guest never resting on a host atom's site": {"lowest such form over the lowest of all, eV": {"r²SCAN": 0.34, "PBEsol": 0.0, "RPBE": 0.46, "optB86b-vdW": 0.15}, "migration barrier from that form, eV": {"r²SCAN": 1.17, "PBEsol": 1.14, "RPBE": 1.06, "optB86b-vdW": 1.09}}, "agreement": "r²SCAN, PBEsol, RPBE and optB86b-vdW put the migration barrier from 1.14 to 1.51 eV, a spread of 25% of r²SCAN's value."}, "rates": {"about": "Each is log₁₀ of a rate in s⁻¹, as ν exp(−E/kT) with that functional's energy. ν is 6.5 THz, the frequency in a sine-shaped well of the limiting hop's r²SCAN height, length and mass. That leaves out the entropy and the number of equivalent hops, which can add two or more decades, and an error of 0.1 eV is 0.75 decades at 400 °C.", "one interstitial's passages over the highest saddle": {"100 °C": {"r²SCAN": -7.6, "PBEsol": -2.6, "RPBE": -7.6, "optB86b-vdW": -4.0}, "400 °C": {"r²SCAN": 1.5, "PBEsol": 4.3, "RPBE": 1.5, "optB86b-vdW": 3.5}, "800 °C": {"r²SCAN": 5.7, "PBEsol": 7.5, "RPBE": 5.7, "optB86b-vdW": 7.0}}}, "the lowest form, in r²SCAN": {"form": "The guest is on a site of N, 0.13 Å from its centre. Empty or shared site: N (2.9 Å from the guest). An atom of N lies off the sites, 1.69 Å from the guest. An atom of N (3.8 Å from the guest) lies off the sites, 1.82 Å from an atom of Ti.", "guest's nearest atoms' distances, Å": {"N": [1.69]}, "guest's Bader charge, e": -0.19, "guest's Bader volume, Å³": 12.5, "guest's moment, μB": 0.0, "relaxation volume, Å³": 24.3, "atoms around the guest (x y z from it, Å)": "N 1.23 0.00 1.16; Ti -2.31 0.01 -0.17; Ta -0.06 0.00 -2.37; Ti -0.29 0.00 2.37; Ta -0.16 -2.38 -0.32; Ta -0.15 2.38 -0.32; Ti 2.40 0.00 -0.40; N -0.10 -2.21 2.00; N -0.11 2.21 2.00; N 2.06 -2.21 -0.22; N 2.05 2.21 -0.23; N -2.32 0.00 2.06; N -2.25 2.17 -0.14; N -2.26 -2.16 -0.14; N -2.22 0.01 -2.27; N 2.16 0.00 -2.39; N -0.08 -2.14 -2.42; N -0.08 2.14 -2.43; Ta 2.05 1.82 1.94; Ta 2.05 -1.82 1.94"}, "the highest saddle, in r²SCAN": {"on a hop in which": "the guest moves 2.16 Å", "guest's nearest atoms' distances, Å": {"N": [1.69, 1.71, 1.91, 1.91], "Ti": [2.14]}, "guest's Bader charge, e": 2.82, "guest's Bader volume, Å³": 3.7, "guest's moment, μB": 0.0, "relaxation volume, Å³": 19.4, "atoms around the guest (x y z from it, Å)": "N 0.53 0.00 1.60; N -1.61 0.00 -0.58; N 0.58 -1.71 -0.62; N 0.58 1.71 -0.62; Ti 1.47 0.00 -1.55; Ta -1.82 0.00 1.75; Ti 0.59 -2.31 1.51; Ti 0.60 2.31 1.51; Ta -1.58 -2.29 -0.69; Ta -1.58 2.29 -0.69; N -1.56 -2.10 1.50; N -1.56 2.10 1.50; N 0.47 0.00 -3.14; N 3.12 0.00 -0.63; Ta 2.87 0.00 1.54; Ti -1.62 0.00 -2.88"}, "path": {"about": "Energies here are r²SCAN's with the quicker settings, over form A, which is the lowest with the final ones. These hops can be repeated without end, and each round advances the guest by 2.16 Å along [1 0 0] on average.", "forms": {"A": {"energy, eV": 0.0, "form": "The guest is on a site of N, 0.13 Å from its centre. Empty or shared site: N (2.9 Å from the guest). An atom of N lies off the sites, 1.69 Å from the guest. An atom of N (3.8 Å from the guest) lies off the sites, 1.82 Å from an atom of Ti."}, "B": {"energy, eV": 0.07, "form": "The guest lies off the sites, 1.84 Å from the nearest."}}, "hops": [{"from": "B", "to": "B", "in which": "the guest moves 2.16 Å"}]}, "notes_on_the_results": {"doubts": ["With the quicker settings, which chose the path, r²SCAN's barrier was 1.30 eV."]}, "run_times": ["r²SCAN relaxation of the perfect supercell, in our DFT code (128 atoms): 82 s on 16 vCPUs (AMD EPYC).", "r²SCAN single points at the full cutoff, on the fine mesh with a search for lower electronic states, and on the coarse mesh, in our DFT code, 7 runs (128 to 129 atoms): 698 to 1,228 s each on 32 vCPUs (AMD EPYC, AMD EPYC 9755, Intel Xeon).", "single points in PBEsol, RPBE, optB86b-vdW, in our DFT code, 2 runs (128 to 129 atoms): 118 to 1,511 s each on 8 vCPUs (AMD EPYC).", "relaxations of a reference crystal or molecule in each functional, in our DFT code, 10 runs (1 to 8 atoms): 5 to 110 s each on 8 vCPUs (AMD EPYC).", "a search for forms and paths with the learned potential PET-OMat-S 1.0, which only proposes structures (129 atoms): 1,548 s on 8 vCPUs (AMD EPYC).", "a stretch of the search for the lowest path, which is many r²SCAN relaxations and elastic bands, in our DFT code, 5 runs (129 atoms): 24 to 3,821 s each on 16 vCPUs (AMD EPYC, AMD EPYC 9755).", "single points in HSE06, in our DFT code (129 atoms): 56 s on one H100."]}